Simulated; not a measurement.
{"material": "Pnma YScO₃(100) on Pnnm RuSb₂(110)", "family": "junctions of semiconductors and insulators", "design": {"substrate": "RuSb2", "film": "YScO3", "fit": 1}, "method": "One abrupt interface between two stoichiometric slabs in vacuum, at 0 K, with the film strained to the substrate. Indices are on the axes of each space group's standard setting. Each crystal was relaxed beforehand in r²SCAN+rVV10 in VASP. The learned potential PET-MAD ranked its faces and endings, and with D3 chose the arrangement, and but for magnetic metals and some other magnets set the film's thinning and inner displacements and each slab's far face, which DFT holds as they are. r²SCAN+rVV10 in our DFT code (PAW, 480 eV, dipole correction) relaxed up to 6 Å on each side of the interface, and the same atoms of each slab alone, for up to three pairs of endings. The values are those of the pair with the highest work of separation less the cost of its two cuts, which is the potential's less what the bare slabs gain in DFT. Band edges are those of the unstrained bulk crystals in HSE06, plus any spin–orbit shift from r²SCAN in VASP, lined up by the atoms' potentials in each slab's middle, and followed to the interface along any field there.", "check_against_measurements": {"summary": "The valence offsets were compared with published measurements on 103 pairs, whatever face was measured, and the conduction offsets on 40, many of them derived from measured gaps. They were 0.91 and 0.93 eV off (root mean square). Half of the valence offsets were within 0.38 eV, but 19 missed by over 1 eV, and the worst by 3.9 eV. Sorted afterwards, those with a face that is said to be made neutral by a partly filled plane, or with a warning of a field, did no better than predicting no change, and those with a gap of over 6 eV were about 1.2 eV off. The work and the dipole are unchecked. About a fifth of the library was added after this comparison: most of its magnets, ordered alloys and semimetals, every crystal of over 24 atoms, and those with Pr, Nd or a noble gas.", "properties": {"valence offset": {"bar": "missed, with a mean error in a change of 0.92 eV, against a bar of 0.35 and 1.76 for predicting no change", "least_change_taken_as_resolved": "0.95 eV"}, "conduction offset": {"bar": "missed, with a mean error in a change of 0.70 eV, against a bar of 0.35 and 1.42 for predicting no change", "least_change_taken_as_resolved": "0.95 eV"}}}, "warnings": ["Nothing tests how far the two crystals would react in time, or whether this interface could be grown. Other faces, endings or oxygen contents can give very different values."], "caution": "Some of these results are doubtful; see the notes after them.", "substrate": {"formula": "RuSb2", "space_group": "Pnnm", "lattice_lengths_A": [5.96, 6.696, 3.201], "face": "(110)", "cells_in_the_ending": 1, "outer_planes_before_relaxing": "Sb, Sb at 1.3 Å, Ru₂ at 2.0 Å, Sb at 2.8 Å", "on_the_relaxed_bare_face": "each element's outermost atom lies at a depth of 0.0 Å for Sb and 2.1 Å for Ru", "hse06_gap_eV": 0.52, "r2scan_rvv10_gap_without_spin_orbit_coupling_eV": 0.17, "spin_orbit_coupling_included": true, "bare_ionisation_energy_eV": 5.05, "bare_electron_affinity_eV": 4.53}, "film": {"formula": "YScO3", "space_group": "Pnma", "lattice_lengths_A": [5.715, 7.888, 5.417], "face": "(100)", "cells_in_the_ending": 1, "outer_planes_before_relaxing": "O₂, YO at 0.8 Å, Sc₂ at 1.1 Å, YO at 1.4 Å", "on_the_relaxed_bare_face": "each element's outermost atom lies at a depth of 0.0 Å for O, 0.7 Å for Y and 0.9 Å for Sc", "note": "The lattice lengths are the unstrained crystal's, and the bare levels the strained film's.", "hse06_gap_eV": 6.3, "r2scan_rvv10_gap_without_spin_orbit_coupling_eV": 5.03, "spin_orbit_coupling_included": true, "bare_ionisation_energy_eV": 7.11, "bare_electron_affinity_eV": 0.81}, "fit": "2 cells of YScO₃(100) on 3 of RuSb₂(110), with [011] along [1-11], in 86.1 Å² and 230 atoms; the film is strained by +1.8% and −1.0% in the plane and −0.2% along its normal", "values": {"valence_offset_eV": -2.75, "conduction_offset_eV": 3.03, "work_of_separation_J_per_m2": 0.69, "shortest_distance_across_A": 2.07, "interface_dipole_eV": -0.69, "alignment": "straddling (type I), with the lower conduction edge in RuSb₂ and the higher valence edge in RuSb₂"}, "standard_errors": {}, "definitions": {"valence_offset_eV": "The film's valence edge less the substrate's.", "conduction_offset_eV": "The film's conduction edge less the substrate's.", "work_of_separation_J_per_m2": "The energy to part the interface into two relaxed slabs, with the film still strained.", "shortest_distance_across_A": "The shortest distance between an atom of the substrate and one of the film.", "interface_dipole_eV": "How far joining raises the film's levels against the substrate's, from where a common vacuum level puts them."}, "search": ["the learned potential PET-MAD, with D3's dispersion, relaxed 32 placings, and has a work of separation of 0.79 J/m² for this one", "RuSb₂ ends, before relaxing and in one cell of its face, in Sb, Sb at 1.3 Å, Ru₂ at 2.0 Å, Sb at 2.8 Å", "YScO₃ ends, before relaxing and in one cell of its face, in O₂, YO at 0.8 Å, Sc₂ at 1.1 Å, YO at 1.4 Å"], "other_endings": [], "bonding": "shortest distance across 2.07 Å (O–Sb, the film's atom first); contacts within 1.17 times their covalent radii and 0.7 Å of both atoms' shortest: O–Sb 2.3 per nm² at 2.07–2.09 Å, Y–Sb 2.3 per nm² at 3.21–3.79 Å, Sc–Sb 3.5 per nm² at 3.33–3.42 Å", "structure": {"cell_A": [[3.201, 8.964, 0.0], [-9.604, 0.0, 0.0], [0.0, 0.0, 56.0]], "symbols": "Sb Sb Ru Ru Sb Sb Sb Sb Ru Ru Sb Sb Sb Sb Ru Ru Sb Sb Sb Sb Ru Ru Sb Sb Sb Sb Ru Ru Sb Sb Sb Sb Ru Ru Sb Sb Sb Sb Ru Ru Sb Sb Sb Sb Ru Ru Sb Sb Sb Sb Ru Ru Sb Sb Sb Sb Ru Ru Sb Sb Sb Sb Ru Ru Sb Sb Sb Sb Ru Ru Sb Sb Sb Sb Ru Ru Sb Sb Sb Sb Ru Ru Sb Sb Sb Sb Ru Ru Sb Sb O O Y O Sc Sc O Y O O O O Y O Sc Sc O Y O O O O Y O Sc Sc O Y O O O O Y O Sc Sc O Y O O O O Y O Sc Sc O Y O O O O Y O Sc Sc O Y O O O O Y O Sc Sc O Y O O O O Y O Sc Sc O Y O O O O Y O Sc Sc O Y O O O O Y O Sc Sc O Y O O O O Y O Sc Sc O Y O O O O Y O Sc Sc O Y O O O O Y O Sc Sc O Y O O O O Y O Sc Sc O Y O O", "substrate_atoms": 90, "positions_from_the_learned_potential_A": [[-6.4, 3.89, 7.11], [-4.8, 8.89, 8.05], [-6.4, 6.93, 8.83], [-4.8, 2.45, 8.74], [-4.8, 4.99, 9.64], [-6.4, 1.89, 10.8], [-6.4, 8.0, 11.2], [-4.8, 4.89, 12.47], [-6.4, 2.92, 13.25], [-4.8, 7.4, 13.25], [-4.8, 0.95, 14.04], [-6.4, 6.85, 15.3], [-6.4, 3.99, 15.66], [-4.8, 0.93, 16.92], [-6.4, 7.92, 17.7], [-4.8, 3.44, 17.7], [-4.8, 5.96, 18.49], [-6.4, 2.89, 19.75], [-6.4, 0.03, 20.11], [-4.8, 5.93, 21.37], [-6.4, 3.96, 22.16], [-4.8, 8.44, 22.16], [-4.8, 1.99, 22.94], [-6.41, 7.91, 24.26], [-6.43, 5.04, 24.61], [-4.78, 1.92, 25.81], [-3.13, 8.86, 26.55], [-4.81, 4.51, 26.66], [-4.83, 7.04, 27.38], [-6.38, 3.3, 28.39], [-3.2, 3.89, 7.11], [-1.6, 8.89, 8.05], [-3.2, 6.93, 8.83], [-1.6, 2.45, 8.74], [-1.6, 4.99, 9.64], [-3.2, 1.89, 10.8], [-3.2, 8.0, 11.2], [-1.6, 4.89, 12.47], [-3.2, 2.92, 13.25], [-1.6, 7.4, 13.25], [-1.6, 0.95, 14.04], [-3.2, 6.85, 15.3], [-3.2, 3.99, 15.66], [-1.6, 0.93, 16.92], [-3.2, 7.92, 17.7], [-1.6, 3.44, 17.7], [-1.6, 5.96, 18.49], [-3.2, 2.89, 19.75], [-3.2, 0.03, 20.11], [-1.6, 5.93, 21.37], [-3.2, 3.96, 22.16], [-1.6, 8.44, 22.16], [-1.6, 1.99, 22.94], [-3.2, 7.83, 24.2], [-3.2, 4.99, 24.6], [-1.72, 1.87, 25.69], [-0.02, 8.86, 26.58], [-1.62, 4.38, 26.66], [-1.56, 6.9, 27.33], [-3.24, 3.35, 28.5], [0.0, 3.89, 7.11], [1.6, 8.89, 8.05], [0.0, 6.93, 8.83], [-8.0, 2.45, 8.74], [1.6, 4.99, 9.64], [0.0, 1.89, 10.8], [0.0, 8.0, 11.2], [1.6, 4.89, 12.47], [-0.0, 2.92, 13.25], [1.6, 7.4, 13.25], [-8.0, 0.95, 14.04], [0.0, 6.85, 15.3], [-0.0, 3.99, 15.66], [-8.0, 0.93, 16.92], [-0.0, 7.92, 17.7], [-8.0, 3.44, 17.7], [1.6, 5.96, 18.49], [-0.0, 2.89, 19.75], [-0.0, 0.03, 20.11], [1.6, 5.93, 21.37], [-0.0, 3.96, 22.16], [1.6, 8.44, 22.16], [-8.0, 1.99, 22.94], [0.01, 7.82, 24.22], [0.01, 4.98, 24.61], [-7.88, 1.87, 25.69], [-0.01, 0.13, 26.66], [-8.0, 4.38, 26.64], [1.6, 7.0, 27.73], [-0.0, 2.68, 28.03], [-9.04, 0.94, 48.89], [0.79, 7.83, 48.88], [-7.71, 2.67, 48.2], [-2.63, 2.27, 48.47], [-4.58, 1.85, 48.04], [-1.57, 3.95, 48.03], [-6.47, 0.94, 47.86], [-1.41, 0.59, 47.9], [-0.01, 2.87, 46.96], [-7.28, 4.51, 46.95], [-5.58, 8.9, 46.28], [1.63, 7.22, 46.28], [0.33, 4.88, 45.62], [-1.79, 1.1, 45.63], [0.23, 8.39, 45.26], [0.2, 1.64, 45.26], [-7.37, 2.18, 45.02], [-6.23, 7.3, 44.88], [-0.3, 3.3, 44.12], [-7.57, 4.94, 44.12], [-9.18, 0.47, 43.5], [1.27, 7.79, 43.5], [-7.82, 2.82, 42.76], [-2.55, 2.16, 42.74], [-4.56, 1.62, 42.41], [-1.36, 3.87, 42.41], [-6.58, 1.09, 42.08], [-1.31, 0.43, 42.06], [0.06, 2.78, 41.31], [-7.19, 4.42, 41.31], [-5.59, 8.91, 40.65], [1.66, 7.26, 40.65], [0.29, 4.91, 39.91], [-1.78, 1.09, 39.88], [0.24, 8.35, 39.56], [0.24, 1.63, 39.56], [-7.35, 2.16, 39.23], [-6.22, 7.3, 39.2], [-0.33, 3.31, 38.46], [-7.58, 4.95, 38.46], [-9.18, 0.47, 37.8], [1.27, 7.79, 37.8], [-7.82, 2.82, 37.05], [-2.55, 2.16, 37.03], [-4.56, 1.62, 36.7], [-1.36, 3.87, 36.7], [-6.58, 1.09, 36.38], [-1.31, 0.43, 36.35], [0.06, 2.78, 35.61], [-7.19, 4.42, 35.61], [-5.63, 8.91, 34.96], [1.64, 7.22, 34.92], [0.33, 4.94, 34.22], [-1.76, 1.07, 34.17], [0.24, 8.34, 33.85], [0.23, 1.61, 33.86], [-7.35, 2.16, 33.56], [-6.23, 7.33, 33.47], [-0.25, 3.33, 32.78], [-7.54, 4.96, 32.75], [-9.16, 0.51, 32.04], [1.32, 7.73, 32.09], [-7.75, 2.69, 31.43], [-2.5, 2.16, 31.42], [-4.53, 1.49, 31.04], [-1.25, 3.86, 31.12], [-6.51, 1.03, 30.81], [-1.47, 0.45, 30.67], [-0.01, 2.51, 30.08], [-6.76, 4.37, 30.15], [-2.64, 5.42, 48.89], [-5.61, 3.35, 48.88], [-1.3, 7.15, 48.2], [-5.83, 6.75, 48.47], [1.82, 6.33, 48.04], [-4.77, 8.44, 48.03], [-0.07, 5.42, 47.86], [-4.61, 5.07, 47.9], [-3.21, 7.35, 46.96], [-4.07, 0.03, 46.95], [-2.38, 4.42, 46.28], [-4.77, 2.74, 46.28], [-6.08, 0.39, 45.62], [-4.99, 5.59, 45.63], [-6.17, 3.9, 45.26], [-3.0, 6.12, 45.26], [-0.97, 6.66, 45.02], [-3.03, 2.82, 44.88], [-3.5, 7.78, 44.12], [-4.37, 0.46, 44.12], [-2.78, 4.95, 43.5], [-5.13, 3.31, 43.5], [-1.42, 7.3, 42.76], [-5.75, 6.64, 42.74], [1.84, 6.11, 42.41], [-4.56, 8.35, 42.41], [-0.18, 5.57, 42.08], [-4.51, 4.91, 42.06], [-3.15, 7.26, 41.31], [-0.79, 8.9, 41.31], [-2.39, 4.42, 40.65], [-4.75, 2.78, 40.65], [-6.11, 0.43, 39.91], [-4.98, 5.57, 39.88], [-6.16, 3.87, 39.56], [-2.96, 6.11, 39.56], [-0.95, 6.64, 39.23], [-3.02, 2.82, 39.2], [-3.53, 7.79, 38.46], [-4.38, 0.47, 38.46], [-2.78, 4.95, 37.8], [-5.13, 3.31, 37.8], [-1.42, 7.3, 37.05], [-5.75, 6.64, 37.03], [1.84, 6.11, 36.7], [-4.56, 8.35, 36.7], [-0.18, 5.57, 36.38], [-4.51, 4.91, 36.35], [-3.15, 7.26, 35.61], [-0.79, 8.9, 35.61], [-2.42, 4.43, 34.98], [-4.77, 2.79, 34.98], [-6.11, 0.43, 34.23], [-4.97, 5.56, 34.13], [-6.14, 3.86, 33.86], [-2.93, 6.1, 33.87], [-0.95, 6.65, 33.5], [-3.07, 2.81, 33.53], [-3.64, 7.79, 32.85], [-4.37, 0.53, 32.84], [-2.73, 4.86, 32.17], [-5.05, 3.27, 32.14], [-1.32, 7.22, 31.26], [-5.86, 6.8, 31.23], [1.81, 5.97, 31.0], [-4.39, 8.32, 31.07], [-0.14, 5.5, 30.7], [-4.54, 5.1, 30.83], [-3.25, 6.9, 30.24], [-0.41, 8.9, 30.21]], "relaxed_positions_A": [[-6.4, 3.89, 7.11], [-4.8, 8.89, 8.05], [-6.4, 6.93, 8.83], [-4.8, 2.45, 8.74], [-4.8, 4.99, 9.64], [-6.4, 1.89, 10.8], [-6.4, 8.0, 11.2], [-4.8, 4.89, 12.47], [-6.4, 2.92, 13.25], [-4.8, 7.4, 13.25], [-4.8, 0.95, 14.04], [-6.4, 6.85, 15.3], [-6.4, 3.99, 15.66], [-4.8, 0.93, 16.92], [-6.4, 7.92, 17.7], [-4.8, 3.44, 17.7], [-4.8, 5.96, 18.49], [-6.4, 2.89, 19.75], [-6.4, 0.03, 20.11], [-4.8, 5.93, 21.37], [-6.4, 3.96, 22.16], [-4.8, 8.44, 22.16], [-4.8, 1.99, 22.94], [-6.42, 7.91, 24.24], [-6.44, 5.03, 24.61], [-4.77, 1.94, 25.83], [-3.11, 8.87, 26.53], [-4.81, 4.53, 26.66], [-4.84, 7.06, 27.24], [-6.41, 3.29, 28.39], [-3.2, 3.89, 7.11], [-1.6, 8.89, 8.05], [-3.2, 6.93, 8.83], [-1.6, 2.45, 8.74], [-1.6, 4.99, 9.64], [-3.2, 1.89, 10.8], [-3.2, 8.0, 11.2], [-1.6, 4.89, 12.47], [-3.2, 2.92, 13.25], [-1.6, 7.4, 13.25], [-1.6, 0.95, 14.04], [-3.2, 6.85, 15.3], [-3.2, 3.99, 15.66], [-1.6, 0.93, 16.92], [-3.2, 7.92, 17.7], [-1.6, 3.44, 17.7], [-1.6, 5.96, 18.49], [-3.2, 2.89, 19.75], [-3.2, 0.03, 20.11], [-1.6, 5.93, 21.37], [-3.2, 3.96, 22.16], [-1.6, 8.44, 22.16], [-1.6, 1.99, 22.94], [-3.18, 7.83, 24.19], [-3.2, 4.98, 24.59], [-1.71, 1.89, 25.69], [0.01, 8.88, 26.56], [-1.64, 4.42, 26.66], [-1.59, 6.94, 27.39], [-3.25, 3.33, 28.51], [0.0, 3.89, 7.11], [1.6, 8.89, 8.05], [0.0, 6.93, 8.83], [-8.0, 2.45, 8.74], [1.6, 4.99, 9.64], [0.0, 1.89, 10.8], [0.0, 8.0, 11.2], [1.6, 4.89, 12.47], [0.0, 2.92, 13.25], [1.6, 7.4, 13.25], [-8.0, 0.95, 14.04], [0.0, 6.85, 15.3], [0.0, 3.99, 15.66], [-8.0, 0.93, 16.92], [0.0, 7.92, 17.7], [-8.0, 3.44, 17.7], [1.6, 5.96, 18.49], [0.0, 2.89, 19.75], [0.0, 0.03, 20.11], [1.6, 5.93, 21.37], [0.0, 3.96, 22.16], [1.6, 8.44, 22.16], [-8.0, 1.99, 22.94], [0.01, 7.83, 24.22], [-0.0, 4.98, 24.62], [-7.88, 1.88, 25.71], [-0.01, 0.14, 26.66], [-7.99, 4.41, 26.65], [1.59, 7.03, 27.73], [-0.02, 2.7, 28.01], [-9.04, 0.95, 48.89], [0.79, 7.83, 48.89], [-7.7, 2.68, 48.2], [-2.62, 2.27, 48.47], [-4.58, 1.85, 48.04], [-1.57, 3.96, 48.04], [-6.47, 0.94, 47.87], [-1.4, 0.59, 47.9], [-0.01, 2.87, 46.96], [-7.27, 4.52, 46.95], [-5.58, 8.91, 46.29], [1.63, 7.22, 46.28], [0.33, 4.88, 45.62], [-1.79, 1.11, 45.63], [0.24, 8.39, 45.27], [0.2, 1.65, 45.26], [-7.37, 2.19, 45.02], [-6.23, 7.3, 44.88], [-0.3, 3.3, 44.12], [-7.57, 4.94, 44.13], [-9.18, 0.48, 43.51], [1.27, 7.8, 43.51], [-7.81, 2.82, 42.76], [-2.55, 2.16, 42.74], [-4.56, 1.63, 42.41], [-1.36, 3.87, 42.41], [-6.58, 1.09, 42.08], [-1.31, 0.44, 42.06], [0.06, 2.78, 41.32], [-7.19, 4.43, 41.32], [-5.59, 8.91, 40.65], [1.66, 7.27, 40.65], [0.29, 4.92, 39.91], [-1.78, 1.09, 39.89], [0.24, 8.35, 39.56], [0.24, 1.63, 39.56], [-7.35, 2.16, 39.23], [-6.21, 7.3, 39.21], [-0.33, 3.31, 38.46], [-7.58, 4.96, 38.46], [-9.18, 0.48, 37.8], [1.27, 7.8, 37.8], [-7.81, 2.82, 37.06], [-2.55, 2.16, 37.04], [-4.56, 1.63, 36.71], [-1.36, 3.87, 36.71], [-6.58, 1.09, 36.38], [-1.31, 0.44, 36.36], [0.06, 2.78, 35.61], [-7.19, 4.43, 35.61], [-5.63, 8.91, 34.97], [1.64, 7.22, 34.93], [0.35, 4.96, 34.22], [-1.76, 1.07, 34.18], [0.24, 8.34, 33.85], [0.23, 1.61, 33.86], [-7.35, 2.17, 33.58], [-6.23, 7.33, 33.46], [-0.24, 3.34, 32.78], [-7.52, 4.97, 32.74], [-9.15, 0.52, 32.04], [1.33, 7.73, 32.1], [-7.75, 2.7, 31.44], [-2.49, 2.16, 31.44], [-4.52, 1.5, 31.02], [-1.25, 3.86, 31.13], [-6.51, 1.04, 30.85], [-1.46, 0.46, 30.68], [-0.01, 2.53, 30.07], [-6.75, 4.38, 30.15], [-2.64, 5.43, 48.89], [-5.61, 3.35, 48.89], [-1.3, 7.16, 48.2], [-5.82, 6.75, 48.47], [1.83, 6.33, 48.04], [-4.77, 8.44, 48.04], [-0.07, 5.42, 47.87], [-4.6, 5.08, 47.9], [-3.21, 7.36, 46.96], [-4.07, 0.03, 46.95], [-2.37, 4.42, 46.29], [-4.77, 2.74, 46.28], [-6.07, 0.4, 45.62], [-4.99, 5.59, 45.63], [-6.17, 3.91, 45.27], [-3.0, 6.13, 45.26], [-0.96, 6.67, 45.02], [-3.03, 2.82, 44.88], [-3.5, 7.79, 44.12], [-4.36, 0.46, 44.13], [-2.78, 4.96, 43.51], [-5.13, 3.31, 43.51], [-1.41, 7.31, 42.76], [-5.75, 6.65, 42.74], [1.84, 6.11, 42.41], [-4.56, 8.35, 42.41], [-0.17, 5.57, 42.08], [-4.51, 4.92, 42.06], [-3.14, 7.27, 41.32], [-0.79, 8.91, 41.32], [-2.39, 4.43, 40.65], [-4.74, 2.78, 40.65], [-6.11, 0.44, 39.91], [-4.98, 5.57, 39.89], [-6.16, 3.87, 39.56], [-2.96, 6.11, 39.56], [-0.94, 6.65, 39.23], [-3.01, 2.82, 39.21], [-3.53, 7.8, 38.46], [-4.38, 0.47, 38.46], [-2.78, 4.96, 37.8], [-5.13, 3.31, 37.8], [-1.41, 7.31, 37.06], [-5.75, 6.65, 37.04], [1.84, 6.11, 36.71], [-4.56, 8.35, 36.71], [-0.17, 5.57, 36.38], [-4.51, 4.92, 36.36], [-3.14, 7.27, 35.61], [-0.79, 8.91, 35.61], [-2.43, 4.43, 34.99], [-4.77, 2.8, 34.99], [-6.11, 0.44, 34.23], [-4.97, 5.58, 34.12], [-6.13, 3.87, 33.86], [-2.93, 6.1, 33.88], [-0.95, 6.65, 33.51], [-3.07, 2.81, 33.53], [-3.65, 7.79, 32.86], [-4.36, 0.53, 32.84], [-2.72, 4.87, 32.18], [-5.05, 3.27, 32.14], [-1.33, 7.23, 31.26], [-5.87, 6.83, 31.21], [1.81, 5.99, 30.98], [-4.39, 8.33, 31.07], [-0.14, 5.5, 30.72], [-4.53, 5.12, 30.85], [-3.26, 6.91, 30.24], [-0.4, 8.89, 30.23]], "largest_force_eV_per_A": 0.007}, "notes_on_the_results": {"warnings": ["Alone, the slab of RuSb₂ has states deep in its gap, as a face that isn't fully reconstructed does. Its bare levels, the dipole and the work may therefore be far from a real surface's, and so may the line-up where the crystals hardly bond.", "The joined cell has next to no gap in r²SCAN, so the offsets depend on how the states there are filled.", "The joined cell has rearranged, moving an atom of Sb in RuSb₂ by 1.4 Å, and another search could end elsewhere."]}, "run_times": ["structure search with the learned potential PET-MAD and D3 (230 atoms): 484 s on 16 vCPUs (AMD EPYC).", "r²SCAN+rVV10 potentials and edges of a bulk crystal in our DFT code, 2 runs (6 to 20 atoms): 5 to 13 s each on 16 vCPUs (AMD EPYC).", "HSE06 band edges of a bulk crystal in our DFT code (6 atoms): 38 s on 16 vCPUs (Intel Xeon).", "HSE06 band edges of a bulk crystal in our DFT code (20 atoms): 14 s on 60 vCPUs (AMD EPYC).", "r²SCAN+rVV10 relaxation of a slab in our DFT code, 3 runs (90 to 230 atoms): 110 to 2,715 s each on 16 vCPUs (AMD EPYC, Intel Xeon).", "r²SCAN+rVV10 single point of a slab in our DFT code (230 atoms): 874 s on 60 vCPUs (AMD EPYC).", "r²SCAN+rVV10 single point of a slab in our DFT code, 2 runs (90 to 140 atoms): 345 to 391 s each on 16 vCPUs (Intel Xeon)."]}